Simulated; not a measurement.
{"series": "Pairs of Si on a site of Hf with a defect on a site of Hf in polar Hf0.5Zr0.5O2 with its cations ordered, at the charge -2", "what_changes": "the partner", "about": "These values are gathered from the members' own records, and the series may have further members that aren't given here. A pair of members is compared in the methods that have both. The methods disagree on it if two put it in opposite orders, each by more than any stated margin, and it's otherwise too close to tell if one is within that margin. Signs are counted likewise. A percentage is null where the mean size is within the margin. Agreement between methods doesn't show that they're right.", "quantities": [{"quantity": "the relaxation volume with the Fermi level tied to the valence band's edge, in Å³", "methods_and_checks": ["Plane-wave PAW DFT, from supercells' stresses, with each method on its own lattice. Against measurements, and as a share of their mean size, HSE06 missed the volumes of 12 dopants in Si, Ge, GaAs and diamond by 20% on average, the pressure shifts of 16 levels in Si, Ge, GaAs and InP by 19%, and the traceless dipoles of 6 defects in Si and diamond by 26%, with every clear sign right. Most of those levels' shifts are largely the band's own. No other host was checked, and so no oxide or nitride."], "members": [{"member": "Mg on a site of Hf", "HSE06": 7.3, "DD-r²SCAN": 7.2, "r²SCAN": 7.5}, {"member": "Sr on a site of Hf", "HSE06": 10.8, "DD-r²SCAN": 10.6, "r²SCAN": 11.0}], "agreement": {"margin": 0.7, "all methods": {"on_each_member's_sign": {"agree": 2, "disagree": 0}, "on_each_pair's_order": {"agree": 1, "disagree": 0}}, "DD-r²SCAN against HSE06": {"on_each_member's_sign": {"agree": 2, "disagree": 0}, "on_each_pair's_order": {"agree": 1, "disagree": 0}, "mean_difference": -0.15, "mean_absolute_difference_as_percent_of_the_mean_size": 1.7, "mean_absolute_difference_in_changes_between_members_as_percent_of_their_mean_size": 2.9}, "r²SCAN against HSE06": {"on_each_member's_sign": {"agree": 2, "disagree": 0}, "on_each_pair's_order": {"agree": 1, "disagree": 0}, "mean_difference": 0.2, "mean_absolute_difference_as_percent_of_the_mean_size": 2.2, "mean_absolute_difference_in_changes_between_members_as_percent_of_their_mean_size": 0.0}}}]}